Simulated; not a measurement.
{"title": "Ordered monolayers of R–SH (R = dodecyl) on bare AlN(10-10)", "method": "Plane-wave PAW DFT in VASP 6.6.1, at 0 K with no vibrations. rev-vdW-DF2 relaxed the structures, and r²SCAN+rVV10, optB88-vdW and BEEF-vdW are single points on those. The three vdW-DFs use VASP's recommended PAW datasets at 500 eV, and r²SCAN+rVV10 harder ones at 600 eV. The single points have real-space projectors, a dipole correction and on a metal a finer mesh of k-points than the relaxations. Smearing is Gaussian, of 0.15 eV on a metal and otherwise 0.03, and energies are extrapolated to none. At each density, rigid molecules with extended chains were packed from random starts, the learned potential PET-MAD-S with D3 relaxed and varied the best of those, and DFT relaxed the lowest few. The free molecule is the lowest of up to four conformers, with its chain extended. A second search on the potential began from the lowest arrangements of the heads and their protons that it had found with ethyl tails.", "known_errors": "This kind of calculation missed our marks against measured monolayers, each of which was compared at its measured density, or else at the one with the lowest energy per molecule. For 33 layers the change of work function was off by 0.5 to 0.6 eV (69 to 87%, by the functional), mostly too negative, which is about as poor as guessing one value. Only 8 of those were measured from a clean face, and there rev-vdW-DF2 was off by 0.4 eV (56%). The tilts of 22 were off by 23° (109%), mostly too large. The thicknesses of 13 were off by 18%, and the densities of 18 by 19%, both mostly too small. The energies are unchecked. A second, harder search of 55 random layers found a packing over 0.1 eV lower for 3 of them, by up to 0.3 eV (16%). It moved their changes of work function, which depend strongly on the packing, by about 0.14 eV (12%) on average, and by up to 1.6 eV. Finer k-points moved 16 layers' energies by at most 0.02 eV (0.3% on average). The layer is a perfect crystal with at most three molecules in its cell, on a flat face. So small a cell can space the heads unevenly, which overstates a layer's crowding. A real layer has disordered chains, domains and pinholes, and may rebuild the face, as thiolates do on Cu, Ag and Au by binding adatoms. The search started from the stated form of the head, with acidic protons free to move, so another form may be lower. No barrier to forming the layer, or to its falling apart, was calculated. The energies leave out the entropy that a gas loses on binding, and any solvent, so they don't by themselves say which density forms. ", "face": {"name": "bare AlN(10-10)", "made": "The slab was cut from the bulk crystal, with 4 bilayers and a bare, relaxed back. The lowest 2 are held. It keeps the lattice constants of r²SCAN+rVV10, and was relaxed again in each layer's own cell."}, "molecule": {"formula": "C₁₂H₂₆S", "smiles": "SCCCCCCCCCCCC", "R": "dodecyl"}, "equation": "R–SH → RS* + H*", "notation": "* marks what is on the face, and a negative energy is downhill from the clean face and the gas. The H* is on one of the face's anions. A tilt is from the face's normal, and the thickness runs from the clean face's highest atom to each molecule's highest, both other than H, and is averaged over the cell's molecules. The change of work function is that of the vacuum level over the face, against that under the slab. It leaves out band bending.", "layers": [{"molecules_per_nm²": 4.32, "area_per_molecule_Å²": 23.2, "molecules_in_the_cell": 2, "k_points": "2×3", "energy_of_the_equation_per_molecule_eV": {"rev-vdW-DF2": -3.9, "r²SCAN+rVV10": -4.08, "optB88-vdW": -4.36, "BEEF-vdW": -3.43}, "energy_per_area_in_rev-vdW-DF2_eV_per_nm²": -16.8, "change_of_work_function_eV": {"rev-vdW-DF2": -0.43, "r²SCAN+rVV10": -0.37, "optB88-vdW": -0.41, "BEEF-vdW": -0.3}, "tilt_of_each_tail_degrees": [43, 42], "thickness_Å": 13.5, "gauche_bonds_within_the_cell's_tails": 0, "each_molecule's_bonds_to_the_face_Å": ["S–Al 2.26", "S–Al 2.46, S–Al 2.47"], "packings_relaxed_with_the_potential": 448, "DFT's_other_packings_above_it_eV_per_molecule": [0.08, 0.21]}, {"molecules_per_nm²": 3.24, "area_per_molecule_Å²": 30.9, "molecules_in_the_cell": 1, "k_points": "3×3", "energy_of_the_equation_per_molecule_eV": {"rev-vdW-DF2": -3.95, "r²SCAN+rVV10": -4.08, "optB88-vdW": -4.36, "BEEF-vdW": -3.65}, "energy_per_area_in_rev-vdW-DF2_eV_per_nm²": -12.8, "change_of_work_function_eV": {"rev-vdW-DF2": -0.89, "r²SCAN+rVV10": -0.86, "optB88-vdW": -0.88, "BEEF-vdW": -0.79}, "tilt_of_each_tail_degrees": [52], "thickness_Å": 11.5, "gauche_bonds_within_the_cell's_tails": 0, "each_molecule's_bonds_to_the_face_Å": ["S–Al 2.47, S–Al 2.47"], "packings_relaxed_with_the_potential": 207, "DFT's_other_packings_above_it_eV_per_molecule": [0.08, 0.23]}, {"molecules_per_nm²": 2.59, "area_per_molecule_Å²": 38.6, "molecules_in_the_cell": 2, "k_points": "2×2", "energy_of_the_equation_per_molecule_eV": {"rev-vdW-DF2": -3.94, "r²SCAN+rVV10": -4.1, "optB88-vdW": -4.35, "BEEF-vdW": -3.56}, "energy_per_area_in_rev-vdW-DF2_eV_per_nm²": -10.2, "change_of_work_function_eV": {"rev-vdW-DF2": -0.69, "r²SCAN+rVV10": -0.66, "optB88-vdW": -0.69, "BEEF-vdW": -0.61}, "tilt_of_each_tail_degrees": [63, 63], "thickness_Å": 9.1, "gauche_bonds_within_the_cell's_tails": 0, "each_molecule's_bonds_to_the_face_Å": ["S–Al 2.34, S–Al 2.71", "S–Al 2.46, S–Al 2.48"], "packings_relaxed_with_the_potential": 464, "DFT's_other_packings_above_it_eV_per_molecule": [0.06, 0.09]}], "between_the_densities": {"molecules_per_nm²_with_the_lowest_energy_per_molecule": {"rev-vdW-DF2": 3.24, "r²SCAN+rVV10": 2.59, "optB88-vdW": 3.24, "BEEF-vdW": 3.24}, "one_density_is_within_0.05_eV_of_the_lowest_in_every_method": true, "energy_of_each_added_molecule_eV": {"from 2.59 to 3.24 per nm²": {"rev-vdW-DF2": -4.0, "r²SCAN+rVV10": -4.0, "optB88-vdW": -4.4, "BEEF-vdW": -4.0}, "from 3.24 to 4.32 per nm²": {"rev-vdW-DF2": -3.7, "r²SCAN+rVV10": -4.1, "optB88-vdW": -4.4, "BEEF-vdW": -2.8}}, "note": "An added molecule's energy is a small difference between two layers, which magnifies their errors several times."}, "structure_of_one_layer": {"molecules_per_nm²": 4.32, "cell_Å": [[-7.818, 1.462, 0.0], [-0.395, -5.849, 0.0], [0.0, 0.0, 48.0]], "atoms_Å": ["Al -1.43 -0.61 1.20 held", "N -2.65 -4.92 1.00 held", "Al -1.56 -3.67 1.76 held", "N -2.45 -2.00 1.84 held", "Al -0.40 -5.83 3.68 held", "N -1.29 -4.17 3.64 held", "Al -0.20 -2.92 4.51 held", "N -1.09 -1.24 4.53 held", "Al -6.85 -3.64 6.35", "N -7.76 -1.97 6.33", "Al -1.56 -3.65 7.27", "N -2.46 -1.97 7.27", "Al -7.77 1.51 9.07", "N -1.29 -4.14 9.13", "Al -0.08 -2.91 9.95", "N -3.84 -2.71 9.91", "Al -6.91 -3.54 1.20 held", "N -7.73 -1.99 1.00 held", "Al -6.64 -0.75 1.76 held", "N -7.53 0.93 1.84 held", "Al -5.49 -2.90 3.68 held", "N -6.37 -1.24 3.64 held", "Al -5.28 0.00 4.51 held", "N -6.57 -4.17 4.53 held", "Al -4.11 -2.19 6.34", "N -5.00 -0.51 6.32", "Al -6.65 -0.71 7.19", "N -7.56 0.97 7.24", "Al -5.52 -2.94 9.02", "N -6.35 -1.25 8.93", "Al -5.39 0.06 9.91", "N -1.07 -1.28 9.93", "Al -4.17 -2.07 1.20 held", "N -4.99 -0.53 1.00 held", "Al -3.90 0.72 1.76 held", "N -5.19 -3.46 1.84 held", "Al -2.75 -1.44 3.68 held", "N -3.64 0.22 3.64 held", "Al -2.94 -4.38 4.51 held", "N -3.83 -2.71 4.53 held", "Al -1.38 -0.72 6.35", "N -2.66 -4.89 6.35", "Al -4.31 -5.12 7.25", "N -5.18 -3.44 7.22", "Al -2.75 -1.44 9.06", "N -3.65 0.21 9.09", "Al -2.96 -4.39 9.99", "N -6.56 -4.15 9.89", "S -2.91 -5.08 12.14", "C -2.76 -3.52 13.12", "C -3.98 -3.30 14.01", "C -3.85 -2.05 14.88", "C -5.03 -1.88 15.84", "C -4.90 -0.65 16.73", "C -6.06 -0.47 17.71", "C -5.89 0.74 18.62", "C -7.04 0.95 19.61", "C -6.83 2.15 20.52", "C -7.97 2.38 21.52", "C -7.74 3.58 22.43", "C -8.87 3.82 23.42", "H -2.62 -2.66 12.45", "H -1.85 -3.60 13.73", "H -4.12 -4.19 14.65", "H -4.89 -3.22 13.37", "H -2.91 -2.10 15.46", "H -3.77 -1.16 14.23", "H -5.97 -1.83 15.25", "H -5.12 -2.78 16.47", "H -3.95 -0.71 17.30", "H -4.81 0.25 16.10", "H -6.16 -1.38 18.33", "H -7.01 -0.38 17.15", "H -5.77 1.65 18.00", "H -4.94 0.65 19.18", "H -7.99 1.06 19.05", "H -7.16 0.03 20.22", "H -6.71 3.06 19.90", "H -5.88 2.04 21.07", "H -8.11 1.47 22.14", "H -8.92 2.51 20.96", "H -7.61 4.48 21.80", "H -6.79 3.45 22.97", "H -8.99 2.95 24.10", "H -9.83 3.97 22.90", "H -8.69 4.71 24.05", "S -6.36 -1.11 11.85", "C -6.62 0.38 12.92", "C -7.71 0.30 13.97", "C -7.62 1.55 14.86", "C -8.78 1.72 15.84", "C -8.62 2.95 16.73", "C -9.78 3.16 17.70", "C -9.59 4.38 18.61", "C -10.75 4.60 19.59", "C -10.54 5.80 20.50", "C -11.67 6.02 21.50", "C -11.44 7.23 22.41", "C -12.57 7.46 23.42", "H -6.78 1.24 12.25", "H -5.63 0.52 13.39", "H -7.60 -0.61 14.59", "H -8.70 0.26 13.49", "H -6.66 1.53 15.42", "H -7.56 2.44 14.21", "H -9.73 1.78 15.28", "H -8.86 0.81 16.48", "H -7.67 2.87 17.30", "H -8.51 3.85 16.09", "H -9.90 2.26 18.33", "H -10.72 3.26 17.14", "H -9.47 5.28 17.98", "H -8.65 4.28 19.17", "H -11.69 4.72 19.02", "H -10.88 3.69 20.20", "H -10.42 6.71 19.88", "H -9.58 5.68 21.05", "H -11.81 5.11 22.12", "H -12.63 6.15 20.95", "H -11.31 8.13 21.79", "H -10.48 7.10 22.95", "H -12.69 6.60 24.09", "H -13.53 7.61 22.90", "H -12.38 8.35 24.04", "H -1.18 -0.91 10.89", "H -4.09 -2.42 10.87"]}, "run_times": ["rev-vdW-DF2 relaxation of a molecule in VASP, with the learned potential PET-MAD-S choosing the steps, 2 runs (39 atoms): 254 to 431 s each on 32 vCPUs (AMD EPYC).", "single points of a molecule in VASP, in rev-vdW-DF2, optB88-vdW, BEEF-vdW (39 atoms): 370 s on 32 vCPUs (AMD EPYC).", "single points of a molecule in VASP, in r²SCAN+rVV10 (39 atoms): 375 s on 32 vCPUs (AMD EPYC).", "search over packings with the learned potential PET-MAD-S and D3, 12 runs (66 to 158 atoms): 294 to 1,855 s each on 32 vCPUs (AMD EPYC, Intel Xeon).", "rev-vdW-DF2 relaxation in VASP, with the learned potential PET-MAD-S choosing the steps, 12 runs (71 to 158 atoms): 282 to 1,721 s each on 32 vCPUs (AMD EPYC, Intel Xeon).", "rev-vdW-DF2 relaxation in VASP, with the learned potential PET-MAD-S choosing the steps, 6 runs (32 to 48 atoms): 266 to 654 s each on 16 vCPUs (AMD EPYC, Intel Xeon).", "single points in VASP, in rev-vdW-DF2, optB88-vdW, BEEF-vdW, 4 runs (71 to 158 atoms): 318 to 1,562 s each on 32 vCPUs (AMD EPYC).", "single points in VASP, in r²SCAN+rVV10, 6 runs (32 to 158 atoms): 357 to 1,161 s each on 32 vCPUs (AMD EPYC).", "single points in VASP, in rev-vdW-DF2, with spin, 3 runs (71 to 158 atoms): 231 to 768 s each on 32 vCPUs (AMD EPYC, Intel Xeon).", "single points in VASP, in rev-vdW-DF2, optB88-vdW, BEEF-vdW, 2 runs (32 to 48 atoms): 349 to 635 s each on 16 vCPUs (AMD EPYC).", "search over packings with the learned potential PET-MAD-S and D3, 6 runs (41 to 71 atoms): 119 to 384 s each on 16 vCPUs (AMD EPYC, Intel Xeon)."]}